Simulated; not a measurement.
{"formula": "La5IrSi2", "space_group": "Pnma", "property": "orbital make-up of the electronic states", "method": {"name": "r²SCAN, with Löwdin's projections of the states", "program": "our DFT code", "known_error": "In our tests on 61 crystals, our DFT code and VASP agreed within 0.05 eV on a centre and 1 point on a share nine times in ten, but another choice of orbitals often changes a share by 10 to 60% of itself, and typically moves a centre by 0.1 eV, or by 0.3 for an early metal's d and 0.7 for a metal's p."}, "notes": ["Our DFT code projects the states on free atoms' orbitals, made orthogonal by Löwdin's method, and our own script averages over energy, so counts and shares are approximate.", "A shell's centre is the mean energy of the middle 80% of its filled states, over all its element's atoms, and its marks are the means around their 10% and 90% points. Its count includes its share of the bonds, so a formally empty shell has one too.", "Energies are from the Fermi level, and states are counted down to −12 eV, or −17 for La 5d and Si 3p. A shell may have gaps between its marks, so its centre is a mean and needn't be a level. Weight in a distant band can pull a mark far out, and the centre too.", "Densities of states are of both spins, and are converged to about 5%, except beside narrow peaks and in dips. Those at the Fermi level are averaged over about 0.1 eV, so beside a steep edge they take in its tail.", "The rest of the states lies in shells that aren't named, such as most elements' outer s, or in no orbital, as between the atoms. Most metals' empty p shells aren't projected on, so their neighbours' counts and shares take in part of that weight.", "The d shell of La is wide enough to take in part of the neighbours' states, so its weight in the filled states and at the Fermi level can be too high.", "The f shell of La is empty in the free atom, so its count is mixed in from other states, and its weight in the filled states and at the Fermi level depends much on the projection.", "These states are calculated without spin–orbit coupling, which would split Ir 5d."], "values": {"filled_shells": {"La 5d": {"electrons_per_atom": 2.1, "centre_eV": -1.86, "lower_mark_eV": -4.8, "upper_mark_eV": -0.3}, "La 4f": {"electrons_per_atom": 0.2, "centre_eV": -1.62, "lower_mark_eV": -3.5, "upper_mark_eV": -0.2}, "Ir 5d": {"electrons_per_atom": 7.9, "centre_eV": -2.93, "lower_mark_eV": -3.3, "upper_mark_eV": -2.3}, "Si 3p": {"electrons_per_atom": 3.0, "centre_eV": -1.52, "lower_mark_eV": -2.5, "upper_mark_eV": -0.7}}, "states_at_the_fermi_level_per_eV_per_atom": 0.65, "mean_states_per_eV_per_atom_in_ranges_from_the_fermi_level": {"−1.5 to 0 eV": 0.8, "−0.3 to 0 eV": 0.64, "0 to 0.3 eV": 0.62, "0 to 1.5 eV": 1.03}, "shares_at_the_fermi_level_percent": {"La 5d": 70, "Si 3p": 7, "La 4f": 7, "Ir 5d": 3, "the rest": 13}, "states_at_the_fermi_level_per_eV_per_atom_of_its_element": {"La 5d": 0.73, "La 4f": 0.074, "Ir 5d": 0.15, "Si 3p": 0.19}}, "structure": {"cell": {"a": 12.67, "b": 8.975, "c": 8.155}, "sites": [["La", "4c", 0.0003, 0.25, 0.0409], ["La", "4c", 0.2152, 0.25, 0.3256], ["La", "4c", 0.293, 0.25, 0.8454], ["La", "8d", 0.0719, 0.0296, 0.6794], ["Ir", "4c", 0.4847, 0.25, 0.0667], ["Si", "8d", 0.1714, 0.5053, 0.0535]], "relaxed_in": "r²SCAN", "starting_structure": "a guess, made by putting other elements into another crystal's structure, and relaxing or resizing it with learned potentials"}, "ground_state": {"method": "r²SCAN", "program": "our DFT code", "energy_above_hull_meV_per_atom": 0, "magnetic_order": "none"}, "notes_on_the_results": {"notes": ["Within 1.5 eV of the Fermi level the density of states, per eV and atom and averaged over about 0.1 eV, is highest (1.37) at +0.80 eV. Within 1.5 eV of the Fermi level it is lowest (0.54) at −0.40 eV."]}, "run_times": {"this_property": ["Our DFT code, r²SCAN single point with density of states, 2 runs (32 atoms, 384-point k-mesh for the density of states, spin-polarised): 7.5 min (60 k-points) and 20 min (210 k-points) on 16 vCPUs."]}}